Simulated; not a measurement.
{"material": "amorphous Si₉₅Al₅ oxynitride with 23% N", "family": "silicate, aluminate and oxynitride glasses", "design": {"Al": 5, "Mg": 0, "Sr": 0, "La": 0, "Y": 0, "Sc": 0, "Ta": 0, "Ti": 0, "nitrogen": 23}, "nominal_atomic_percent": {"Si": 34.28, "Al": 1.8, "O": 49.22, "N": 14.7}, "method": "One small cell of this glass, which a learned potential quenched from the melt. r²SCAN in the DFT code relaxed the atoms without spin, in a cell whose volume the potential had set, and HSE06 was run on the result. A gap lies between a cell's highest filled and lowest empty levels at Γ, so tail and defect states count. The formation energy is from the elements' crystals and O₂ and N₂ molecules, with no correction. The quench is many orders of magnitude faster than any real melt's, and the glass has no hydrogen or pores, so a deposited film may be denser or lighter. This composition may crystallise, unmix or lose nitrogen when it is really melted.", "check_against_measurements": "None of these values has been checked against measurements.", "atoms_in_the_cell": {"Al": 2, "N": 12, "O": 39, "Si": 27}, "shows_crystalline_order": false, "formation_energy_ev_per_atom": -2.406, "r2scan_gap_ev": 3.328, "hse06_gap_ev": 4.244, "relaxation": {"converged": true, "steps": 8, "energy_change_ev": -0.091, "largest_force_left_ev_per_angstrom": 0.044}, "structure_from_the_learned_potential": {"cubic_cell_side_angstrom": 10.234, "positions_angstrom": {"Al": [[4.484, 9.304, 7.717], [3.432, 5.183, 3.965]], "N": [[2.934, 0.679, 3.886], [2.294, 1.932, 1.451], [6.676, 4.444, 6.095], [0.866, 6.037, 0.04], [7.867, 5.714, 3.523], [7.172, 8.419, 2.581], [6.608, 0.596, 2.363], [3.011, 4.835, 1.935], [1.059, 9.592, 2.169], [6.433, 2.069, 6.838], [7.506, 3.434, 1.688], [6.291, 9.292, 7.367]], "O": [[10.08, 9.426, 8.442], [3.332, 1.892, 6.261], [6.611, 7.164, 5.533], [9.242, 3.246, 3.742], [0.734, 7.23, 6.843], [6.654, 2.552, 4.12], [2.566, 1.665, 8.828], [8.978, 7.11, 1.306], [3.571, 9.39, 6.27], [10.166, 4.761, 2.134], [1.562, 6.817, 2.624], [2.465, 5.742, 5.256], [8.811, 2.636, 6.041], [3.105, 3.293, 3.886], [5.935, 9.145, 0.269], [3.658, 9.85, 1.36], [0.079, 4.828, 5.639], [4.427, 3.498, 7.887], [8.362, 5.128, 10.155], [6.683, 3.681, 9.032], [4.169, 7.259, 1.125], [5.656, 5.149, 0.685], [3.803, 8.63, 9.137], [9.139, 7.083, 8.773], [8.704, 8.375, 6.502], [4.875, 0.852, 8.32], [3.387, 5.401, 9.588], [7.955, 0.862, 8.63], [5.116, 5.477, 4.084], [0.154, 1.299, 9.907], [1.657, 5.013, 7.676], [7.148, 9.749, 4.941], [8.515, 9.801, 0.472], [4.814, 9.083, 3.946], [9.71, 7.865, 3.677], [1.046, 2.361, 5.179], [4.911, 2.739, 2.052], [1.4, 3.627, 9.874], [2.12, 8.423, 4.389]], "Si": [[4.343, 8.733, 0.416], [9.781, 8.035, 7.627], [6.033, 3.616, 7.543], [8.656, 4.348, 2.715], [1.256, 5.774, 6.299], [6.568, 0.681, 7.785], [6.329, 9.554, 3.563], [2.574, 2.002, 4.855], [1.255, 5.586, 1.668], [1.005, 8.286, 3.168], [6.442, 2.299, 2.518], [3.76, 2.017, 7.816], [8.422, 7.284, 2.844], [3.369, 9.412, 4.682], [3.338, 3.078, 2.186], [1.58, 2.053, 10.082], [7.142, 9.568, 1.277], [2.4, 0.301, 2.197], [9.984, 3.311, 5.172], [9.263, 0.228, 9.418], [7.012, 4.322, 0.264], [7.168, 8.587, 6.111], [6.554, 5.686, 4.82], [4.141, 5.699, 0.752], [9.396, 6.365, 10.179], [1.835, 5.05, 9.255], [7.245, 2.855, 5.595]]}}, "structure_relaxed_by_dft": {"cubic_cell_side_angstrom": 10.234, "positions_angstrom": {"Al": [[4.476, 9.3, 7.724], [3.424, 5.185, 3.971]], "N": [[2.939, 0.668, 3.884], [2.297, 1.917, 1.432], [6.688, 4.431, 6.068], [0.862, 6.052, 0.044], [7.874, 5.72, 3.499], [7.188, 8.415, 2.589], [6.584, 0.582, 2.373], [3.003, 4.843, 1.913], [1.074, 9.577, 2.156], [6.436, 2.062, 6.837], [7.483, 3.418, 1.68], [6.28, 9.276, 7.354]], "O": [[10.075, 9.401, 8.464], [3.33, 1.942, 6.262], [6.614, 7.164, 5.509], [9.211, 3.252, 3.738], [0.724, 7.221, 6.849], [6.642, 2.546, 4.117], [2.569, 1.671, 8.821], [9.067, 7.182, 1.331], [3.559, 9.422, 6.285], [10.156, 4.769, 2.128], [1.56, 6.815, 2.634], [2.438, 5.698, 5.273], [8.811, 2.586, 6.02], [3.106, 3.299, 3.858], [5.956, 9.129, 0.268], [3.684, 9.861, 1.359], [0.023, 4.827, 5.653], [4.463, 3.495, 7.919], [8.332, 5.191, 0.032], [6.738, 3.729, 9.008], [4.182, 7.267, 1.126], [5.629, 5.138, 0.667], [3.805, 8.622, 9.146], [9.111, 7.063, 8.769], [8.706, 8.362, 6.506], [4.879, 0.845, 8.309], [3.369, 5.432, 9.573], [7.95, 0.839, 8.631], [5.106, 5.494, 4.085], [0.147, 1.309, 9.875], [1.619, 4.986, 7.682], [7.18, 9.737, 4.943], [8.529, 9.818, 0.495], [4.831, 9.07, 3.975], [9.725, 7.864, 3.713], [1.056, 2.396, 5.147], [4.9, 2.735, 2.047], [1.399, 3.632, 9.884], [2.143, 8.414, 4.393]], "Si": [[4.36, 8.742, 0.415], [9.772, 8.02, 7.638], [6.06, 3.611, 7.528], [8.649, 4.343, 2.696], [1.213, 5.753, 6.306], [6.57, 0.661, 7.776], [6.341, 9.543, 3.579], [2.584, 2.001, 4.838], [1.243, 5.599, 1.675], [1.011, 8.299, 3.181], [6.43, 2.281, 2.52], [3.775, 2.024, 7.814], [8.451, 7.3, 2.853], [3.383, 9.412, 4.694], [3.326, 3.078, 2.163], [1.576, 2.053, 10.071], [7.15, 9.561, 1.288], [2.405, 0.287, 2.188], [9.97, 3.307, 5.162], [9.259, 0.214, 9.422], [6.998, 4.334, 0.268], [7.172, 8.578, 6.108], [6.558, 5.69, 4.794], [4.127, 5.713, 0.739], [9.403, 6.397, 10.202], [1.816, 5.063, 9.257], [7.251, 2.829, 5.586]]}}, "run_times": ["a learned potential's quench at 7 K/ps in LAMMPS, 4 melts to a run, 4 runs (399 to 402 atoms): 4,687 to 5,876 s each on 4 vCPUs (AMD EPYC).", "a learned potential's quench of 6 small cells in LAMMPS (80 atoms): 298 s on 4 vCPUs (AMD EPYC).", "r²SCAN relaxation, 6 runs (78 to 80 atoms): 17 to 50 s each on 16 vCPUs (AMD EPYC, Intel Xeon).", "r²SCAN single point, 6 runs (78 to 80 atoms): 5 to 13 s each on 16 vCPUs (AMD EPYC, Intel Xeon).", "HSE06 single point, 6 runs (78 to 80 atoms): 14 to 25 s each on 16 vCPUs (AMD EPYC, Intel Xeon)."]}